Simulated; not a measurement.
{"series": "Vacancies, alone or with a guest, diffusing along the coincidence interface of tetragonal MoSi2(110) with N-terminated wurtzite AlN(000-1)", "what_changes": "the moving element", "about": "These values are gathered from the members' own records, and the series may have further members that aren't given here. A pair of members is compared in the methods that have both. The methods disagree on it if two put it in opposite orders, each by more than any stated margin, and it's otherwise too close to tell if one is within that margin. Signs are counted likewise. A percentage is null where the mean size is within the margin. Agreement between methods doesn't show that they're right.", "quantities": [{"quantity": "migration barrier in the easiest direction, in eV", "methods_and_checks": ["r²SCAN forms and saddles in the DFT code, from a learned potential's search, with the other methods as single points on those structures, scaled to their own lattices. They're at 0 K, with one defect in a small periodic cell. Each migration barrier counts from the lowest state in its own cell, so an interface that binds the mover can have a higher one than the crystal and still carry more. A migration barrier leaves out the cost of forming the defect. Antisites weren't sought beside a guest, while one of the host's own defects stands for any small group that was found with that atom less or more. Guests weren't tried inside the liner or cap. This sort missed its lab check, of activation energies along wires' interfaces. Differences between liners or caps were off by 0.39 eV, or 128% of their measured size. Real liners and caps are often amorphous, and ours are crystals."], "members": [{"member": "the Si vacancy", "note": "At the interface its lowest form is Mo on Si, Si on Mo and an empty site of Si, which in r²SCAN is 0.12 eV under the lowest listed one with no antisite.", "r²SCAN": 1.2, "PBEsol": 0.88, "RPBE": 1.07}, {"member": "S in place of Si, with one Si vacancy", "note": "At the interface a lone Si vacancy's lowest form has antisites in r²SCAN. Those weren't sought systematically beside the guest, so the pair may be only metastable, and its values don't compare with that vacancy's.", "r²SCAN": 2.47, "PBEsol": 2.26, "RPBE": 2.21}, {"member": "the Mo vacancy", "note": "At the interface its lowest form is Mo on Si, Si on Mo and an empty site of Si, which in r²SCAN is 1.23 eV under the lowest listed one with no antisite.", "r²SCAN": 2.72, "PBEsol": 2.33, "RPBE": 2.51}], "agreement": {"margin": 0.05, "all methods": {"on_each_member's_sign": {"agree": 3, "disagree": 0}, "on_each_pair's_order": {"agree": 3, "disagree": 0}}, "PBEsol against r²SCAN": {"on_each_member's_sign": {"agree": 3, "disagree": 0}, "on_each_pair's_order": {"agree": 3, "disagree": 0}, "mean_difference": -0.307, "mean_absolute_difference_as_percent_of_the_mean_size": 14.4, "mean_absolute_difference_in_changes_between_members_as_percent_of_their_mean_size": 11.8}, "RPBE against r²SCAN": {"on_each_member's_sign": {"agree": 3, "disagree": 0}, "on_each_pair's_order": {"agree": 3, "disagree": 0}, "mean_difference": -0.2, "mean_absolute_difference_as_percent_of_the_mean_size": 9.4, "mean_absolute_difference_in_changes_between_members_as_percent_of_their_mean_size": 8.6}}}, {"quantity": "segregation energy of the lowest state, in eV (negative where it's bound)", "methods_and_checks": ["r²SCAN forms and saddles in the DFT code, from a learned potential's search, with the other methods as single points on those structures, scaled to their own lattices. They're at 0 K, with one defect in a small periodic cell. Each migration barrier counts from the lowest state in its own cell, so an interface that binds the mover can have a higher one than the crystal and still carry more. A migration barrier leaves out the cost of forming the defect. Antisites weren't sought beside a guest, while one of the host's own defects stands for any small group that was found with that atom less or more. Guests weren't tried inside the liner or cap. This sort missed its lab check, of activation energies along wires' interfaces. Differences between liners or caps were off by 0.39 eV, or 128% of their measured size. Real liners and caps are often amorphous, and ours are crystals. The perfect crystal's energy, from which a segregation energy counts, is corrected to a cell of 432 sites, by a method's own change there, or else by that of r²SCAN (or RPBE, for RPBE+D4). In MoSi2 and WSi2 a defect's energy can converge slowly with the cell's size. So a weak binding's sign may differ at a lower coverage. "], "members": [{"member": "the Si vacancy", "note": "At the interface its lowest form is Mo on Si, Si on Mo and an empty site of Si, which in r²SCAN is 0.12 eV under the lowest listed one with no antisite.", "r²SCAN": -1.0, "PBEsol": -0.76, "RPBE": -0.87}, {"member": "S in place of Si, with one Si vacancy", "note": "At the interface a lone Si vacancy's lowest form has antisites in r²SCAN. Those weren't sought systematically beside the guest, so the pair may be only metastable, and its values don't compare with that vacancy's.", "r²SCAN": -1.57, "PBEsol": -1.29, "RPBE": -1.35}, {"member": "the Mo vacancy", "note": "At the interface its lowest form is Mo on Si, Si on Mo and an empty site of Si, which in r²SCAN is 1.23 eV under the lowest listed one with no antisite.", "r²SCAN": -2.63, "PBEsol": -2.24, "RPBE": -2.31}], "agreement": {"margin": 0.05, "all methods": {"on_each_member's_sign": {"agree": 3, "disagree": 0}, "on_each_pair's_order": {"agree": 3, "disagree": 0}}, "PBEsol against r²SCAN": {"on_each_member's_sign": {"agree": 3, "disagree": 0}, "on_each_pair's_order": {"agree": 3, "disagree": 0}, "mean_difference": 0.303, "mean_absolute_difference_as_percent_of_the_mean_size": 17.5, "mean_absolute_difference_in_changes_between_members_as_percent_of_their_mean_size": 9.2}, "RPBE against r²SCAN": {"on_each_member's_sign": {"agree": 3, "disagree": 0}, "on_each_pair's_order": {"agree": 3, "disagree": 0}, "mean_difference": 0.223, "mean_absolute_difference_as_percent_of_the_mean_size": 12.9, "mean_absolute_difference_in_changes_between_members_as_percent_of_their_mean_size": 11.7}}}, {"quantity": "migration barrier in the easiest direction less the perfect crystal's, in eV", "methods_and_checks": ["r²SCAN forms and saddles in the DFT code, from a learned potential's search, with the other methods as single points on those structures, scaled to their own lattices. They're at 0 K, with one defect in a small periodic cell. Each migration barrier counts from the lowest state in its own cell, so an interface that binds the mover can have a higher one than the crystal and still carry more. A migration barrier leaves out the cost of forming the defect. Antisites weren't sought beside a guest, while one of the host's own defects stands for any small group that was found with that atom less or more. Guests weren't tried inside the liner or cap. This sort missed its lab check, of activation energies along wires' interfaces. Differences between liners or caps were off by 0.39 eV, or 128% of their measured size. Real liners and caps are often amorphous, and ours are crystals."], "members": [{"member": "the Si vacancy", "note": "At the interface its lowest form is Mo on Si, Si on Mo and an empty site of Si, which in r²SCAN is 0.12 eV under the lowest listed one with no antisite.", "r²SCAN": 0.62, "PBEsol": 0.3, "RPBE": 0.54}, {"member": "S in place of Si, with one Si vacancy", "note": "At the interface a lone Si vacancy's lowest form has antisites in r²SCAN. Those weren't sought systematically beside the guest, so the pair may be only metastable, and its values don't compare with that vacancy's.", "r²SCAN": 1.32, "PBEsol": 1.14, "RPBE": 1.17}, {"member": "the Mo vacancy", "note": "At the interface its lowest form is Mo on Si, Si on Mo and an empty site of Si, which in r²SCAN is 1.23 eV under the lowest listed one with no antisite.", "r²SCAN": -3.18, "PBEsol": -3.29, "RPBE": -2.82}], "agreement": {"margin": 0.05, "all methods": {"on_each_member's_sign": {"agree": 3, "disagree": 0}, "on_each_pair's_order": {"agree": 3, "disagree": 0}}, "PBEsol against r²SCAN": {"on_each_member's_sign": {"agree": 3, "disagree": 0}, "on_each_pair's_order": {"agree": 3, "disagree": 0}, "mean_difference": -0.203, "mean_absolute_difference_as_percent_of_the_mean_size": 11.9, "mean_absolute_difference_in_changes_between_members_as_percent_of_their_mean_size": 4.7}, "RPBE against r²SCAN": {"on_each_member's_sign": {"agree": 3, "disagree": 0}, "on_each_pair's_order": {"agree": 3, "disagree": 0}, "mean_difference": 0.0433, "mean_absolute_difference_as_percent_of_the_mean_size": 11.5, "mean_absolute_difference_in_changes_between_members_as_percent_of_their_mean_size": 11.3}}}, {"quantity": "activation energy of that mover's dilute flux in the easiest direction less the perfect crystal's, in eV (with the segregation energy counted)", "methods_and_checks": ["r²SCAN forms and saddles in the DFT code, from a learned potential's search, with the other methods as single points on those structures, scaled to their own lattices. They're at 0 K, with one defect in a small periodic cell. Each migration barrier counts from the lowest state in its own cell, so an interface that binds the mover can have a higher one than the crystal and still carry more. A migration barrier leaves out the cost of forming the defect. Antisites weren't sought beside a guest, while one of the host's own defects stands for any small group that was found with that atom less or more. Guests weren't tried inside the liner or cap. This sort missed its lab check, of activation energies along wires' interfaces. Differences between liners or caps were off by 0.39 eV, or 128% of their measured size. Real liners and caps are often amorphous, and ours are crystals. The perfect crystal's energy, from which a segregation energy counts, is corrected to a cell of 432 sites, by a method's own change there, or else by that of r²SCAN (or RPBE, for RPBE+D4). In MoSi2 and WSi2 a defect's energy can converge slowly with the cell's size. So a weak binding's sign may differ at a lower coverage. "], "members": [{"member": "the Si vacancy", "note": "At the interface its lowest form is Mo on Si, Si on Mo and an empty site of Si, which in r²SCAN is 0.12 eV under the lowest listed one with no antisite.", "r²SCAN": -0.38, "PBEsol": -0.46, "RPBE": -0.33}, {"member": "S in place of Si, with one Si vacancy", "note": "At the interface a lone Si vacancy's lowest form has antisites in r²SCAN. Those weren't sought systematically beside the guest, so the pair may be only metastable, and its values don't compare with that vacancy's.", "r²SCAN": -0.25, "PBEsol": -0.15, "RPBE": -0.18}, {"member": "the Mo vacancy", "note": "At the interface its lowest form is Mo on Si, Si on Mo and an empty site of Si, which in r²SCAN is 1.23 eV under the lowest listed one with no antisite.", "r²SCAN": -5.81, "PBEsol": -5.53, "RPBE": -5.13}], "agreement": {"margin": 0.05, "all methods": {"on_each_member's_sign": {"agree": 3, "disagree": 0}, "on_each_pair's_order": {"agree": 3, "disagree": 0}}, "PBEsol against r²SCAN": {"on_each_member's_sign": {"agree": 3, "disagree": 0}, "on_each_pair's_order": {"agree": 3, "disagree": 0}, "mean_difference": 0.1, "mean_absolute_difference_as_percent_of_the_mean_size": 7.1, "mean_absolute_difference_in_changes_between_members_as_percent_of_their_mean_size": 6.5}, "RPBE against r²SCAN": {"on_each_member's_sign": {"agree": 3, "disagree": 0}, "on_each_pair's_order": {"agree": 3, "disagree": 0}, "mean_difference": 0.267, "mean_absolute_difference_as_percent_of_the_mean_size": 12.4, "mean_absolute_difference_in_changes_between_members_as_percent_of_their_mean_size": 11.3}}}]}